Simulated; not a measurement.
{"series": "The slip by [0 0 0 1] on (1 0 -1 0) in hexagonal-diamond crystals", "what_changes": "the crystal", "about": "These values are gathered from the members' own records, and the series may have further members that aren't given here. A pair of members is compared in the methods that have both. The methods disagree on it if two put it in opposite orders, each by more than any stated margin, and it's otherwise too close to tell if one is within that margin. Signs are counted likewise. A percentage is null where the mean size is within the margin. Agreement between methods doesn't show that they're right.", "quantities": [{"quantity": "the highest energy on the straight path, in mJ/m²", "methods_and_checks": ["r²SCAN relaxed a member in the DFT code, with plane waves and PAW, and any other functional is a single point on that structure, scaled to its own volume but for HSE06 and TASK. The energy of slip hasn't been checked against measurements."], "members": [{"member": "Si", "r2SCAN": 1454.0, "HSE06": 1553.0, "PBEsol": 1211.0, "LDA": 1235.0}, {"member": "Ge", "note": "In HSE06 the DFT code warned of gap_may_close. That is a numerical caution on a cell with little or no gap, and not a finding.", "r2SCAN": 1260.0, "HSE06": 1338.0, "PBEsol": 1012.0, "LDA": 1054.0}], "agreement": {"margin": 5.0, "all methods": {"on_each_member's_sign": {"agree": 2, "disagree": 0}, "on_each_pair's_order": {"agree": 1, "disagree": 0}}, "HSE06 against r2SCAN": {"on_each_member's_sign": {"agree": 2, "disagree": 0}, "on_each_pair's_order": {"agree": 1, "disagree": 0}, "mean_difference": 88.5, "mean_absolute_difference_as_percent_of_the_mean_size": 6.5, "mean_absolute_difference_in_changes_between_members_as_percent_of_their_mean_size": 10.8}, "PBEsol against r2SCAN": {"on_each_member's_sign": {"agree": 2, "disagree": 0}, "on_each_pair's_order": {"agree": 1, "disagree": 0}, "mean_difference": -246.0, "mean_absolute_difference_as_percent_of_the_mean_size": 18.1, "mean_absolute_difference_in_changes_between_members_as_percent_of_their_mean_size": 2.6}, "LDA against r2SCAN": {"on_each_member's_sign": {"agree": 2, "disagree": 0}, "on_each_pair's_order": {"agree": 1, "disagree": 0}, "mean_difference": -212.0, "mean_absolute_difference_as_percent_of_the_mean_size": 15.7, "mean_absolute_difference_in_changes_between_members_as_percent_of_their_mean_size": 6.7}}}]}